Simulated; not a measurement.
{"formula": "Lu3Y5O12", "space_group": "P1", "property": "Raman spectrum", "method": {"name": "harmonic modes at Γ, from force constants, Born charges and Raman tensors by perturbation theory in r²SCAN, with Placzek's formula for a powder's areas at 532 nm and 300 K, off resonance", "program": "The DFT code, with our own scripts for the modes, their symmetries and their areas", "known_error": "In our tests on 40 insulators, half of 110 measured Raman lines were met within 1.4%, and nine in ten within 7%; the line of largest area was the one that is measured strongest in 8 of 10 crystals (whose spectra we took from memory), and no efficiency was set against a measured one."}, "notes": ["Strongest means of largest area. Widths aren't calculated, and a narrow line may stand taller.", "Only a few kinds of bond are examined in naming a mode's motion, so it may also stretch others.", "Stability away from Γ wasn't calculated.", "The remaining notes are on the crystal's structure and ground state.", "The gap in r²SCAN is typically 20 to 30% too narrow, by our tests."], "caution": "Some of these results are doubtful; see the notes after them.", "structure": {"cell": {"a": 9.106, "b": 9.097, "c": 9.114, "alpha": 109.45, "beta": 109.54, "gamma": 109.42}, "sites": [["Lu", "1a", 0, 0, 0], ["Lu", "1a", 0.0335, 0.8156, 0.2806], ["Lu", "1a", 0.2481, 0.7827, 0.9656], ["Lu", "1a", 0.314, 0.2822, 0.5297], ["Lu", "1a", 0.533, 0.7504, 0.7176], ["Lu", "1a", 0.8152, 0.2813, 0.0314], ["Y", "1a", 0.0323, 0.315, 0.782], ["Y", "1a", 0.0653, 0.564, 0.4988], ["Y", "1a", 0.2815, 0.5325, 0.2494], ["Y", "1a", 0.2835, 0.0317, 0.7475], ["Y", "1a", 0.5009, 0.5013, 0.9977], ["Y", "1a", 0.5302, 0.2482, 0.2148], ["Y", "1a", 0.5627, 0.0638, 0.4984], ["Y", "1a", 0.7519, 0.7831, 0.4685], ["Y", "1a", 0.7823, 0.5343, 0.7528], ["Y", "1a", 0.7819, 0.0306, 0.2456], ["O", "1a", 0.0103, 0.5241, 0.7083], ["O", "1a", 0.0131, 0.7931, 0.5188], ["O", "1a", 0.026, 0.7645, 0.0243], ["O", "1a", 0.0384, 0.5629, 0.2333], ["O", "1a", 0.0533, 0.2588, 0.0108], ["O", "1a", 0.0565, 0.0769, 0.2795], ["O", "1a", 0.2403, 0.2614, 0.7339], ["O", "1a", 0.2458, 0.0407, 0.9849], ["O", "1a", 0.2727, 0.4885, 0.4783], ["O", "1a", 0.2932, 0.5785, 0.0209], ["O", "1a", 0.3095, 0.0199, 0.5048], ["O", "1a", 0.3288, 0.8035, 0.7645], ["O", "1a", 0.5073, 0.9856, 0.2133], ["O", "1a", 0.5105, 0.8033, 0.4935], ["O", "1a", 0.5218, 0.5017, 0.2592], ["O", "1a", 0.5402, 0.3045, 0.4786], ["O", "1a", 0.5511, 0.5452, 0.7886], ["O", "1a", 0.5562, 0.2713, 0.9763], ["O", "1a", 0.7394, 0.0008, 0.9742], ["O", "1a", 0.7563, 0.7614, 0.2058], ["O", "1a", 0.7706, 0.2926, 0.7839], ["O", "1a", 0.7958, 0.7757, 0.7222], ["O", "1a", 0.8136, 0.3018, 0.2888], ["O", "1a", 0.8238, 0.0638, 0.518]], "relaxed_in": "r²SCAN", "starting_structure": "a guess, made by putting other elements into another crystal's structure, and relaxing or resizing it with learned potentials"}, "values": {"lines_allowed_by_symmetry": 117, "strongest_line_cm-1": 379, "strongest_line_percent_of_area": 21, "strongest_line_efficiency_1e-9_per_cm_per_sr": 38, "total_efficiency_1e-9_per_cm_per_sr": 180, "lines": [{"frequency_cm-1": 100, "symmetry": "A", "area_percent_of_strongest": 2, "kinetic_energy_and_motion": "Lu 74%, Y 21%"}, {"frequency_cm-1": 101, "symmetry": "A", "area_percent_of_strongest": "<1", "kinetic_energy_and_motion": "Y 52%, Lu 42%"}, {"frequency_cm-1": 103, "symmetry": "A", "area_percent_of_strongest": 2, "kinetic_energy_and_motion": "Lu 75%, Y 19%"}, {"frequency_cm-1": 105, "symmetry": "A", "area_percent_of_strongest": 2, "kinetic_energy_and_motion": "Lu 72%, Y 23%"}, {"frequency_cm-1": 105, "symmetry": "A", "area_percent_of_strongest": 1, "kinetic_energy_and_motion": "Lu 74%, Y 21%"}, {"frequency_cm-1": 106, "symmetry": "A", "area_percent_of_strongest": 1, "kinetic_energy_and_motion": "Lu 76%, Y 19%"}, {"frequency_cm-1": 108, "symmetry": "A", "area_percent_of_strongest": 1, "kinetic_energy_and_motion": "Lu 70%, Y 24%"}, {"frequency_cm-1": 109, "symmetry": "A", "area_percent_of_strongest": 1, "kinetic_energy_and_motion": "Lu 71%, Y 24%"}, {"frequency_cm-1": 112, "symmetry": "A", "area_percent_of_strongest": 2, "kinetic_energy_and_motion": "Lu 57%, Y 37%"}, {"frequency_cm-1": 114, "symmetry": "A", "area_percent_of_strongest": "<1", "kinetic_energy_and_motion": "Lu 66%, Y 29%"}, {"frequency_cm-1": 114, "symmetry": "A", "area_percent_of_strongest": 2, "kinetic_energy_and_motion": "Y 64%, Lu 28%"}, {"frequency_cm-1": 123, "symmetry": "A", "area_percent_of_strongest": "<1", "kinetic_energy_and_motion": "Y 74%, Lu 18%"}, {"frequency_cm-1": 131, "symmetry": "A", "area_percent_of_strongest": "<1", "kinetic_energy_and_motion": "Lu 78%, Y 19%"}, {"frequency_cm-1": 131, "symmetry": "A", "area_percent_of_strongest": 4, "kinetic_energy_and_motion": "Lu 78%, Y 18%"}, {"frequency_cm-1": 138, "symmetry": "A", "area_percent_of_strongest": "<1", "kinetic_energy_and_motion": "Lu 71%, Y 26%"}, {"frequency_cm-1": 142, "symmetry": "A", "area_percent_of_strongest": 2, "kinetic_energy_and_motion": "Y 52%, Lu 43%"}, {"frequency_cm-1": 143, "symmetry": "A", "area_percent_of_strongest": 2, "kinetic_energy_and_motion": "Lu 55%, Y 41%"}, {"frequency_cm-1": 146, "symmetry": "A", "area_percent_of_strongest": 1, "kinetic_energy_and_motion": "Lu 57%, Y 39%"}, {"frequency_cm-1": 146, "symmetry": "A", "area_percent_of_strongest": "<1", "kinetic_energy_and_motion": "Y 49%, Lu 48%"}, {"frequency_cm-1": 149, "symmetry": "A", "area_percent_of_strongest": 2, "kinetic_energy_and_motion": "Y 74%, Lu 21%"}, {"frequency_cm-1": 153, "symmetry": "A", "area_percent_of_strongest": "<1", "kinetic_energy_and_motion": "Y 73%, Lu 20%"}, {"frequency_cm-1": 157, "symmetry": "A", "area_percent_of_strongest": "<1", "kinetic_energy_and_motion": "Y 64%, Lu 31%"}, {"frequency_cm-1": 162, "symmetry": "A", "area_percent_of_strongest": "<1", "kinetic_energy_and_motion": "Y 70%, Lu 25%"}, {"frequency_cm-1": 164, "symmetry": "A", "area_percent_of_strongest": 1, "kinetic_energy_and_motion": "Y 60%, Lu 34%"}, {"frequency_cm-1": 166, "symmetry": "A", "area_percent_of_strongest": "<1", "kinetic_energy_and_motion": "Y 71%, Lu 21%"}, {"frequency_cm-1": 171, "symmetry": "A", "area_percent_of_strongest": "<1", "kinetic_energy_and_motion": "Y 71%, Lu 22%"}, {"frequency_cm-1": 172, "symmetry": "A", "area_percent_of_strongest": "<1", "kinetic_energy_and_motion": "Y 69%, Lu 23%"}, {"frequency_cm-1": 176, "symmetry": "A", "area_percent_of_strongest": "<1", "kinetic_energy_and_motion": "Y 76%, Lu 17%"}, {"frequency_cm-1": 179, "symmetry": "A", "area_percent_of_strongest": "<1", "kinetic_energy_and_motion": "Y 70%, Lu 22%"}, {"frequency_cm-1": 185, "symmetry": "A", "area_percent_of_strongest": "<1", "kinetic_energy_and_motion": "Y 84%"}, {"frequency_cm-1": 198, "symmetry": "A", "area_percent_of_strongest": "<1", "kinetic_energy_and_motion": "Y 67%, Lu 27%"}, {"frequency_cm-1": 202, "symmetry": "A", "area_percent_of_strongest": "<1", "kinetic_energy_and_motion": "Y 63%, Lu 29%"}, {"frequency_cm-1": 209, "symmetry": "A", "area_percent_of_strongest": "<1", "kinetic_energy_and_motion": "Y 69%, Lu 22%"}, {"frequency_cm-1": 209, "symmetry": "A", "area_percent_of_strongest": "<1", "kinetic_energy_and_motion": "Y 69%, Lu 22%"}, {"frequency_cm-1": 215, "symmetry": "A", "area_percent_of_strongest": "<1", "kinetic_energy_and_motion": "Y 74%, Lu 17%"}, {"frequency_cm-1": 222, "symmetry": "A", "area_percent_of_strongest": "<1", "kinetic_energy_and_motion": "Y 79%"}, {"frequency_cm-1": 224, "symmetry": "A", "area_percent_of_strongest": "<1", "kinetic_energy_and_motion": "Y 76%"}, {"frequency_cm-1": 227, "symmetry": "A", "area_percent_of_strongest": "<1", "kinetic_energy_and_motion": "Y 78%"}, {"frequency_cm-1": 230, "symmetry": "A", "area_percent_of_strongest": "<1", "kinetic_energy_and_motion": "Y 83%"}, {"frequency_cm-1": 236, "symmetry": "A", "area_percent_of_strongest": "<1", "kinetic_energy_and_motion": "Y 83%"}, {"frequency_cm-1": 236, "symmetry": "A", "area_percent_of_strongest": "<1", "kinetic_energy_and_motion": "Y 80%, O 18%"}, {"frequency_cm-1": 240, "symmetry": "A", "area_percent_of_strongest": "<1", "kinetic_energy_and_motion": "Y 86%"}, {"frequency_cm-1": 272, "symmetry": "A", "area_percent_of_strongest": "<1", "kinetic_energy_and_motion": "Y 59%, O 27%"}, {"frequency_cm-1": 275, "symmetry": "A", "area_percent_of_strongest": "<1", "kinetic_energy_and_motion": "Y 66%, O 21%"}, {"frequency_cm-1": 277, "symmetry": "A", "area_percent_of_strongest": "<1", "kinetic_energy_and_motion": "Y 76%"}, {"frequency_cm-1": 284, "symmetry": "A", "area_percent_of_strongest": "<1", "kinetic_energy_and_motion": "O 68%, Y 27%; stretches Lu–O and Y–O"}, {"frequency_cm-1": 287, "symmetry": "A", "area_percent_of_strongest": "<1", "kinetic_energy_and_motion": "O 78%, Y 20%; stretches Y–O and Lu–O"}, {"frequency_cm-1": 294, "symmetry": "A", "area_percent_of_strongest": "<1", "kinetic_energy_and_motion": "O 67%, Y 31%; stretches Y–O"}, {"frequency_cm-1": 310, "symmetry": "A", "area_percent_of_strongest": "<1", "kinetic_energy_and_motion": "O 92%; stretches Lu–O and Y–O"}, {"frequency_cm-1": 311, "symmetry": "A", "area_percent_of_strongest": "<1", "kinetic_energy_and_motion": "O 94%"}, {"frequency_cm-1": 312, "symmetry": "A", "area_percent_of_strongest": "<1", "kinetic_energy_and_motion": "O 93%; stretches Y–O"}, {"frequency_cm-1": 313, "symmetry": "A", "area_percent_of_strongest": "<1", "kinetic_energy_and_motion": "O 93%; stretches Y–O and Lu–O"}, {"frequency_cm-1": 316, "symmetry": "A", "area_percent_of_strongest": 2, "kinetic_energy_and_motion": "O 91%; stretches Y–O and Lu–O"}, {"frequency_cm-1": 317, "symmetry": "A", "area_percent_of_strongest": "<1", "kinetic_energy_and_motion": "O 90%; stretches Y–O and Lu–O"}, {"frequency_cm-1": 320, "symmetry": "A", "area_percent_of_strongest": "<1", "kinetic_energy_and_motion": "O 89%; stretches Y–O and Lu–O"}, {"frequency_cm-1": 321, "symmetry": "A", "area_percent_of_strongest": "<1", "kinetic_energy_and_motion": "O 87%; stretches Y–O"}, {"frequency_cm-1": 323, "symmetry": "A", "area_percent_of_strongest": 1, "kinetic_energy_and_motion": "O 89%; stretches Y–O"}, {"frequency_cm-1": 326, "symmetry": "A", "area_percent_of_strongest": 3, "kinetic_energy_and_motion": "O 93%; stretches Y–O"}, {"frequency_cm-1": 327, "symmetry": "A", "area_percent_of_strongest": 6, "kinetic_energy_and_motion": "O 96%"}, {"frequency_cm-1": 328, "symmetry": "A", "area_percent_of_strongest": 1, "kinetic_energy_and_motion": "O 92%; stretches Y–O and Lu–O"}, {"frequency_cm-1": 330, "symmetry": "A", "area_percent_of_strongest": 1, "kinetic_energy_and_motion": "O 92%; stretches Y–O"}, {"frequency_cm-1": 332, "symmetry": "A", "area_percent_of_strongest": 6, "kinetic_energy_and_motion": "O 97%; stretches Y–O"}, {"frequency_cm-1": 333, "symmetry": "A", "area_percent_of_strongest": "<1", "kinetic_energy_and_motion": "O 91%; stretches Y–O"}, {"frequency_cm-1": 350, "symmetry": "A", "area_percent_of_strongest": "<1", "kinetic_energy_and_motion": "O 97%"}, {"frequency_cm-1": 350, "symmetry": "A", "area_percent_of_strongest": "<1", "kinetic_energy_and_motion": "O 96%; stretches Y–O and Lu–O"}, {"frequency_cm-1": 352, "symmetry": "A", "area_percent_of_strongest": 1, "kinetic_energy_and_motion": "O 97%; stretches Y–O and Lu–O"}, {"frequency_cm-1": 353, "symmetry": "A", "area_percent_of_strongest": 1, "kinetic_energy_and_motion": "O 96%; stretches Y–O"}, {"frequency_cm-1": 354, "symmetry": "A", "area_percent_of_strongest": "<1", "kinetic_energy_and_motion": "O 97%; stretches Y–O"}, {"frequency_cm-1": 354, "symmetry": "A", "area_percent_of_strongest": "<1", "kinetic_energy_and_motion": "O 97%; stretches Y–O and Lu–O"}, {"frequency_cm-1": 357, "symmetry": "A", "area_percent_of_strongest": "<1", "kinetic_energy_and_motion": "O 96%; stretches Y–O and Lu–O"}, {"frequency_cm-1": 361, "symmetry": "A", "area_percent_of_strongest": "<1", "kinetic_energy_and_motion": "O 96%; stretches Y–O"}, {"frequency_cm-1": 363, "symmetry": "A", "area_percent_of_strongest": "<1", "kinetic_energy_and_motion": "O 95%"}, {"frequency_cm-1": 366, "symmetry": "A", "area_percent_of_strongest": "<1", "kinetic_energy_and_motion": "O 90%; stretches Y–O"}, {"frequency_cm-1": 369, "symmetry": "A", "area_percent_of_strongest": 2, "kinetic_energy_and_motion": "O 90%; stretches Y–O"}, {"frequency_cm-1": 370, "symmetry": "A", "area_percent_of_strongest": 3, "kinetic_energy_and_motion": "O 90%; stretches Y–O"}, {"frequency_cm-1": 379, "symmetry": "A", "area_percent_of_strongest": 100, "kinetic_energy_and_motion": "O 94%; stretches Y–O and Lu–O"}, {"frequency_cm-1": 383, "symmetry": "A", "area_percent_of_strongest": 85, "kinetic_energy_and_motion": "O 94%; stretches Y–O"}, {"frequency_cm-1": 383, "symmetry": "A", "area_percent_of_strongest": 22, "kinetic_energy_and_motion": "O 95%; stretches Y–O"}, {"frequency_cm-1": 386, "symmetry": "A", "area_percent_of_strongest": 85, "kinetic_energy_and_motion": "O 94%; stretches Y–O"}, {"frequency_cm-1": 388, "symmetry": "A", "area_percent_of_strongest": 29, "kinetic_energy_and_motion": "O 94%; stretches Y–O"}, {"frequency_cm-1": 396, "symmetry": "A", "area_percent_of_strongest": "<1", "kinetic_energy_and_motion": "O 93%; stretches Y–O"}, {"frequency_cm-1": 401, "symmetry": "A", "area_percent_of_strongest": "<1", "kinetic_energy_and_motion": "O 93%; stretches Y–O"}, {"frequency_cm-1": 402, "symmetry": "A", "area_percent_of_strongest": "<1", "kinetic_energy_and_motion": "O 95%; stretches Y–O"}, {"frequency_cm-1": 403, "symmetry": "A", "area_percent_of_strongest": 3, "kinetic_energy_and_motion": "O 96%; stretches Y–O and Lu–O"}, {"frequency_cm-1": 404, "symmetry": "A", "area_percent_of_strongest": "<1", "kinetic_energy_and_motion": "O 95%; stretches Y–O and Lu–O"}, {"frequency_cm-1": 414, "symmetry": "A", "area_percent_of_strongest": "<1", "kinetic_energy_and_motion": "O 98%; stretches Lu–O and Y–O"}, {"frequency_cm-1": 416, "symmetry": "A", "area_percent_of_strongest": "<1", "kinetic_energy_and_motion": "O 99%; stretches Y–O"}, {"frequency_cm-1": 417, "symmetry": "A", "area_percent_of_strongest": "<1", "kinetic_energy_and_motion": "O 99%"}, {"frequency_cm-1": 431, "symmetry": "A", "area_percent_of_strongest": 3, "kinetic_energy_and_motion": "O 97%; stretches Y–O and Lu–O"}, {"frequency_cm-1": 439, "symmetry": "A", "area_percent_of_strongest": "<1", "kinetic_energy_and_motion": "O 97%; stretches Y–O"}, {"frequency_cm-1": 440, "symmetry": "A", "area_percent_of_strongest": "<1", "kinetic_energy_and_motion": "O 96%; stretches Y–O and Lu–O"}, {"frequency_cm-1": 441, "symmetry": "A", "area_percent_of_strongest": "<1", "kinetic_energy_and_motion": "O 97%; stretches Y–O and Lu–O"}, {"frequency_cm-1": 447, "symmetry": "A", "area_percent_of_strongest": "<1", "kinetic_energy_and_motion": "O 95%; stretches Y–O and Lu–O"}, {"frequency_cm-1": 461, "symmetry": "A", "area_percent_of_strongest": "<1", "kinetic_energy_and_motion": "O 98%; stretches Y–O"}, {"frequency_cm-1": 465, "symmetry": "A", "area_percent_of_strongest": "<1", "kinetic_energy_and_motion": "O 98%; stretches Y–O"}, {"frequency_cm-1": 465, "symmetry": "A", "area_percent_of_strongest": "<1", "kinetic_energy_and_motion": "O 98%; stretches Y–O"}, {"frequency_cm-1": 473, "symmetry": "A", "area_percent_of_strongest": 11, "kinetic_energy_and_motion": "O 99%; stretches Y–O and Lu–O"}, {"frequency_cm-1": 474, "symmetry": "A", "area_percent_of_strongest": 11, "kinetic_energy_and_motion": "O 99%; stretches Y–O and Lu–O"}, {"frequency_cm-1": 476, "symmetry": "A", "area_percent_of_strongest": 11, "kinetic_energy_and_motion": "O 99%; stretches Y–O and Lu–O"}, {"frequency_cm-1": 491, "symmetry": "A", "area_percent_of_strongest": "<1", "kinetic_energy_and_motion": "O 99%; stretches Y–O and Lu–O"}, {"frequency_cm-1": 493, "symmetry": "A", "area_percent_of_strongest": "<1", "kinetic_energy_and_motion": "O 99%; stretches Y–O and Lu–O"}, {"frequency_cm-1": 496, "symmetry": "A", "area_percent_of_strongest": "<1", "kinetic_energy_and_motion": "O 99%; stretches Lu–O and Y–O"}, {"frequency_cm-1": 517, "symmetry": "A", "area_percent_of_strongest": "<1", "kinetic_energy_and_motion": "O 96%; stretches Y–O and Lu–O"}, {"frequency_cm-1": 531, "symmetry": "A", "area_percent_of_strongest": "<1", "kinetic_energy_and_motion": "O 97%; stretches Y–O"}, {"frequency_cm-1": 534, "symmetry": "A", "area_percent_of_strongest": "<1", "kinetic_energy_and_motion": "O 96%; stretches Y–O"}, {"frequency_cm-1": 537, "symmetry": "A", "area_percent_of_strongest": "<1", "kinetic_energy_and_motion": "O 96%; stretches Y–O"}, {"frequency_cm-1": 562, "symmetry": "A", "area_percent_of_strongest": "<1", "kinetic_energy_and_motion": "O 96%; stretches Y–O and Lu–O"}, {"frequency_cm-1": 564, "symmetry": "A", "area_percent_of_strongest": "<1", "kinetic_energy_and_motion": "O 95%; stretches Y–O"}, {"frequency_cm-1": 565, "symmetry": "A", "area_percent_of_strongest": "<1", "kinetic_energy_and_motion": "O 94%; stretches Lu–O and Y–O"}, {"frequency_cm-1": 571, "symmetry": "A", "area_percent_of_strongest": 3, "kinetic_energy_and_motion": "O 100%; stretches Y–O"}, {"frequency_cm-1": 578, "symmetry": "A", "area_percent_of_strongest": 4, "kinetic_energy_and_motion": "O 100%; stretches Lu–O and Y–O"}, {"frequency_cm-1": 580, "symmetry": "A", "area_percent_of_strongest": 3, "kinetic_energy_and_motion": "O 100%; stretches Y–O and Lu–O"}, {"frequency_cm-1": 592, "symmetry": "A", "area_percent_of_strongest": "<1", "kinetic_energy_and_motion": "O 96%; stretches Lu–O and Y–O"}, {"frequency_cm-1": 594, "symmetry": "A", "area_percent_of_strongest": 3, "kinetic_energy_and_motion": "O 96%; stretches Y–O and Lu–O"}, {"frequency_cm-1": 597, "symmetry": "A", "area_percent_of_strongest": 8, "kinetic_energy_and_motion": "O 97%; stretches Y–O and Lu–O"}, {"frequency_cm-1": 600, "symmetry": "A", "area_percent_of_strongest": 8, "kinetic_energy_and_motion": "O 97%; stretches Y–O and Lu–O"}, {"frequency_cm-1": 601, "symmetry": "A", "area_percent_of_strongest": 8, "kinetic_energy_and_motion": "O 97%; stretches Y–O"}], "optical_modes_by_where_symmetry_allows_them": {"Raman and infrared": "117A"}, "mean_electronic_permittivity": 3.79}, "ground_state": {"method": "r²SCAN", "program": "dft", "energy_above_hull_meV_per_atom": 2, "magnetic_order": "none"}, "notes_on_the_results": {"notes": ["The line at 383 cm⁻¹ is 85% as strong as the strongest, so a small error could make them change places.", "In the vibration at 379 cm⁻¹, with the largest move of an atom taken as 0.1 Å, the first-order changes of length include −0.07 to +0.07 Å for Lu–O (2.20 to 2.32 Å long, and changing most at 2.21) and −0.08 to +0.07 Å for Y–O (2.23 to 2.35 Å long, and changing most at 2.28).", "Polar modes are given at their transverse frequencies, with only the Raman area that is scattered within about 15 cm⁻¹ of those. Their longitudinal and oblique waves scatter at other frequencies, up to 622 cm⁻¹, and are left out of the lines, the total and the shares."]}, "run_times": {"this_property": ["r²SCAN DFPT Γ-point phonons, permittivity and Born charges with their ground state (40 atoms, 3×3×3 k-mesh, further k-points of its own for the field's response): 16 min on 16 vCPUs (Intel Xeon).", "r²SCAN DFPT Raman tensors and χ⁽²⁾ with their ground state (40 atoms, 2×2×2 k-mesh, 3×3×3 k-mesh for the density and further k-points of its own for the field's response): 7.1 min on 16 vCPUs (Intel Xeon).", "Together these used 6.1 vCPU-hours."]}}